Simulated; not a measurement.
{"reaction": "WO(OH)Cl3 + H2O → WO(OH)2Cl2 + HCl", "what": "Protolysis in the gas: the OH of H2O takes the place of Cl on W, and that leaves with its H.", "about": "One reaction of two uncharged molecules in the gas. The first is a precursor for atomic layer or chemical vapour deposition, a fragment of one or the product of its earlier exchanges, and the other a co-reactant, etchant, by-product or radical that it may meet. Such reactions run where doses overlap, and are only analogues of those on a surface. The reaction was listed by rule, so the same pair may react faster in another way, and its molecules may never have been made. Each is taken as a monomer, though some, such as BH3 and many of Al's, dimerise. Formulas show which atoms are joined, and no multiple bonds.", "method": {"program": "PySCF 2.15.1, in Gaussian basis sets with density fitting. Elements beyond Kr have scalar-relativistic core potentials, and lighter ones no relativity.", "search": "The learned potential OrbMol-v2 searched each molecule's shapes, conformers and spins. It sought the path from random guesses with the bonds half made, and by drawing the free molecules together, and followed each saddle down on both sides. Isomers of one complex are taken to interconvert freely.", "structures": "The lowest few forms of each molecule and the lowest path's saddles were relaxed in ωB97X-D3(BJ), in def2-TZVP with def2-SVP on C and H. So were that path's intermediates, and the reactants' complex and the deepest one where the potential binds them by over 34 kJ/mol, in one whole spin. That functional also gave the harmonic vibrations (by finite differences), the dipoles, the Mayer bond orders and the Hirshfeld charges, whose free atoms are spherical, spin-restricted Hartree–Fock ones.", "energies": "Single points on those structures in def2-TZVPD, with no counterpoise correction. ωB97M-V is the main method, and each molecule has the spin that is lowest in it. Open shells are unrestricted, and so is a singlet saddle, pair's complex or molecule with a partly filled d shell, where ωB97X-D3(BJ) finds that lower. Those states were tested for stability only in that functional, from which the others start. The d⁰ molecules of Cr, Ru and Os were tested too, unless a doubt says otherwise, but are taken as open shells only where all four functionals prefer that by 8 kJ/mol or more, since exact exchange favours it. Other singlet molecules are restricted and untested. r²SCAN has no exact exchange, and usually puts barriers too low. Spin–orbit coupling is left out, but for the levels of free O, OH and halogen atoms, which are from separate first-order PBE0 runs in our DFT code.", "CCSD(T)": "On restricted Hartree–Fock orbitals with a frozen core, in def2-TZVPP, plus MP2's change on going to def2-QZVPP. It isn't extrapolated to a complete basis. Transition metals' outer s and p shells, and the d shells of Ga to Br and In to I, are correlated in these valence bases with no counterpoise correction, which overbinds their saddles and complexes (by up to 26 kJ/mol, or 39%, in a few tests in MP2).", "thermal_terms": "Ideal gases at 1 bar, of rigid rotors with unscaled harmonic vibrations, each in one conformer. The entropy of modes under about 100 cm⁻¹ is damped by Grimme's formula. All the methods share these terms.", "rates": "Transition-state theory from the free reactants over each saddle, with Eckart's tunnelling. That is in series with their meeting, as hard spheres 5 Å across, and with the products' parting, by detailed balance with such a meeting (or for a single product, with its falling apart at kT/h). They're forward rates, in the limit of high pressure, with any complex in a steady state. An error of 10 kJ/mol changes one eightfold at 300 °C. The shared entropies' error can be tenfold too, and isn't in the spread."}, "known_errors": ["Against measurements on small molecules, ωB97M-V missed three of our five marks. Its reaction enthalpies are off by 7 kJ/mol on average (8%) in 27 cases with no transition metal, which passed, and by 20 (24%) in 14 with one, which missed. Its 16 rates of abstraction are off threefold on average, which passed. Its 12 other rates are off twentyfold, and their changes between like cases by 106%, which missed. The worst are its only two of transition metals: Ti(NMe2)4 with NH3 is ten million times too slow, for no known reason, and Fe(CO)4 with H2, which changes spin, 20,000 times too fast. Its 20 activation energies are off by 7 kJ/mol (42%), which missed. In that order CCSD(T), which lacks that Ti case, is off by 6%, 16%, elevenfold, eightfold and 21%. Four more cases have no calculated rate. Nearly all the rates are of silanes and germanes, and none is of Mo, W, Ru, Rh or Ir, nor of an exchange between centres, a silylation, an addition to an oxo or a transfer of O.", "In 47 random cases with a rate, most of them small, a separate search from other random starts gave one over ten times higher in 1 (2%), by 300,000 times, and over ten times lower in 2.", "DFT refines only the potential's lowest saddle for a stage, unless that fails. "], "molecules": {"WO(OH)Cl3": {"spin": "singlet", "reacting_bonds": ["W–Cl 2.29 Å, order 1.11"], "charges_e": ["W +0.74"], "dipole_D": 2.77, "symmetry_number": 1}, "H2O": {"spin": "singlet", "reacting_bonds": ["H–O 0.96 Å, order 1.00"], "dipole_D": 2.05, "symmetry_number": 2}, "WO(OH)2Cl2": {"spin": "singlet", "reacting_bonds": ["W–O 1.87 Å, order 1.20"], "charges_e": ["W +0.79"], "dipole_D": 2.54, "symmetry_number": 1}, "HCl": {"spin": "singlet", "reacting_bonds": ["H–Cl 1.28 Å, order 0.99"], "dipole_D": 1.26, "symmetry_number": 1}}, "reaction_enthalpy_at_298_K_kJ_mol": {"ωB97M-V": -9.2, "PW6B95-D3(BJ)": -2.9, "PBE0-D3(BJ)": -1.6, "r²SCAN-D4": -7.5, "CCSD(T)": -5.9, "range": "7.6 kJ/mol, of values near zero", "signs": "too near zero to tell"}, "of_which_zero_point_kJ_mol": -5.1, "reaction_entropy_at_298_K_J_mol_K": -9.2, "ωB97M-V_reaction_free_energy_at_1_bar_kJ_mol": {"100 °C": -6.0, "200 °C": -5.6, "300 °C": -5.4, "400 °C": -5.3}, "paths": [{"whole_spin": "singlet", "tries": 264, "path": "The lowest found. A lower one may exist.", "stages": [{"saddle_between": "the reactants' complex and the products' complex, by descents in DFT", "imaginary_mode_cm-1": "581i", "enthalpy_over_the_free_reactants_at_298_K_kJ_mol": {"ωB97M-V": -4.7, "PW6B95-D3(BJ)": 1.2, "PBE0-D3(BJ)": -5.2, "r²SCAN-D4": -14.9, "CCSD(T)": -3.3, "range": "16.1 kJ/mol, of values near zero", "signs": "too near zero to tell"}, "of_which_zero_point_kJ_mol": -0.9, "entropy_at_298_K_J_mol_K": -162.8, "parting": ["W–Cl 2.91 Å, order 0.34", "H–O 1.34 Å, order 0.31"], "forming": ["W–O 2.04 Å, order 0.72", "H–Cl 1.46 Å, order 0.64"], "charge_on_the_first_reactants_atoms_e": -0.03, "structure_Å": "W 0.00 0.00 0.00; Cl -2.14 -0.88 0.18; Cl -1.27 1.79 -1.91; Cl 0.42 -1.44 -1.70; O 1.33 1.20 -0.48; H 1.18 1.86 -1.19; O 0.72 -0.72 1.32; O -0.92 1.64 0.78; H -1.28 2.00 -0.47; H -1.71 1.44 1.29"}], "lowest_complexes_found": [{"what": "the reactants' complex", "enthalpy_over_the_free_reactants_at_298_K_kJ_mol": {"ωB97M-V": -69.8, "PW6B95-D3(BJ)": -63.8, "PBE0-D3(BJ)": -62.6, "r²SCAN-D4": -66.2, "range": "7.2 kJ/mol, 11% of their mean size", "signs": "agree"}, "entropy_at_298_K_J_mol_K": -149.6, "parting": ["W–Cl 2.32 Å, order 1.01", "H–O 0.97 Å, order 0.95"], "forming": ["W–O 2.45 Å, order 0.26", "H–Cl 2.76 Å, order 0.00"], "charge_on_the_first_reactants_atoms_e": -0.17}]}], "rates": {"°C": [100, 200, 300, 400], "log10_rate_constant_cm3_per_molecule_and_s": {"ωB97M-V": [-14.1, -14.1, -14.0, -13.9], "PW6B95-D3(BJ)": [-14.9, -14.7, -14.6, -14.4], "PBE0-D3(BJ)": [-14.0, -14.0, -13.9, -13.9], "r²SCAN-D4": [-12.8, -13.0, -13.2, -13.2], "CCSD(T)": [-14.3, -14.2, -14.1, -14.0], "range": [2.1, 1.7, 1.4, 1.2]}, "ωB97M-V_log10_chance_per_collision": [-4.9, -4.9, -4.9, -4.8], "ωB97M-V_limited_at_300_°C_by": "a saddle", "ωB97M-V_tunnelling_factor_at_the_highest_saddle": [1.2, 1.1, 1.1, 1.1]}, "run_times": ["search over shapes, conformers and spins, with the learned potential OrbMol-v2, 4 runs (2 to 8 atoms): 10 to 49 s each on 4 vCPUs (AMD EPYC, Intel Xeon).", "ωB97X-D3(BJ) relaxations and vibrations, and single points in four functionals, in PySCF, 2 runs (7 to 8 atoms): 352 to 595 s each on 8 vCPUs (AMD EPYC, Intel Xeon).", "ωB97X-D3(BJ) relaxations and vibrations, and single points in four functionals, in PySCF, 2 runs (2 to 3 atoms): 8 to 18 s each on 4 vCPUs (AMD EPYC).", "search for a reaction's path, with the learned potential OrbMol-v2, 2 runs (10 atoms): 213 to 419 s each on 16 vCPUs (AMD EPYC, Intel Xeon).", "ωB97X-D3(BJ) saddle search and vibrations, and single points in four functionals, in PySCF (10 atoms): 2,410 s on 8 vCPUs (Intel Xeon).", "ωB97X-D3(BJ) relaxation of a complex, its vibrations, and single points in four functionals, in PySCF (10 atoms): 1,072 s on 8 vCPUs (Intel Xeon).", "CCSD(T) in a triple-zeta basis, and MP2 in that and a quadruple-zeta one, in PySCF, 3 runs (7 to 10 atoms): 586 to 2,468 s each on 16 vCPUs (AMD EPYC, Intel Xeon).", "CCSD(T) in a triple-zeta basis, and MP2 in that and a quadruple-zeta one, in PySCF, 2 runs (2 to 3 atoms): 4 to 5 s each on 4 vCPUs (AMD EPYC)."]}